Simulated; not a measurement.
{"formula": "Ca3Al2(SeO3)6", "space_group": "R-3c", "property": "orbital make-up of the electronic states", "method": {"name": "r²SCAN, with Löwdin's projections of the states", "program": "our DFT code", "known_error": "In our tests on 61 crystals, our DFT code and VASP agreed within 0.05 eV on a centre and 1 point on a share nine times in ten, but another choice of orbitals often changes a share by 10 to 60% of itself, and typically moves a centre by 0.1 eV, or by 0.3 for an early metal's d and 0.7 for a metal's p."}, "notes": ["Our DFT code projects the states on free atoms' orbitals, made orthogonal by Löwdin's method, and our own script averages over energy, so counts and shares are approximate.", "A shell's centre is the mean energy of the middle 80% of its filled states, over all its element's atoms, and its marks are the means around their 10% and 90% points. Its count includes its share of the bonds, so a formally empty shell has one too.", "What a shell has below the lowest energy that is counted, as in the 2s bands of N, O and F, is left out, so its count can be short.", "Energies are from the valence-band top, and states are counted down to −12 eV. A shell may have gaps between its marks, so its centre is a mean and needn't be a level. Weight in a distant band can pull a mark far out, and the centre too.", "The shares of the highest filled and the lowest empty state are means over any states that are degenerate with them. Those within 0.3 eV can differ, since a flatter band nearby can outweigh that state.", "The rest of the states lies in shells that aren't named, such as most elements' outer s, or in no orbital, as between the atoms. Most metals' empty p shells aren't projected on, so their neighbours' counts and shares take in part of that weight.", "The empty d shell of Ca is projected on for the shares, and not for the counts.", "The d shell of Ca is wide enough to take in part of the neighbours' states, so its weight in the filled states can be too high.", "These states are calculated without spin–orbit coupling, which would split Se 4p.", "The remaining notes are on the crystal's structure and ground state.", "The gap in r²SCAN is typically 20 to 30% too narrow, by our tests."], "values": {"filled_shells": {"Al 3p": {"electrons_per_atom": 0.7, "centre_eV": -4.95, "lower_mark_eV": -8.9, "upper_mark_eV": -2.0}, "Se 4p": {"electrons_per_atom": 2.1, "centre_eV": -4.92, "lower_mark_eV": -6.9, "upper_mark_eV": -1.3}, "O 2p": {"electrons_per_atom": 5.0, "centre_eV": -2.78, "lower_mark_eV": -6.4, "upper_mark_eV": -0.8}}, "shares_within_0.3_eV_of_the_valence_band_top_percent": {"O 2p": 77, "Se 4p": 11, "Ca 3d": 1, "the rest": 11}, "shares_within_0.3_eV_of_the_conduction_band_bottom_percent": {"Se 4p": 50, "O 2p": 24, "Ca 3d": 6, "Al 3p": 1, "the rest": 19}, "shares_of_the_highest_filled_state_percent": {"O 2p": 77, "Se 4p": 11, "Ca 3d": 1, "the rest": 11}, "shares_of_the_lowest_empty_state_percent": {"Se 4p": 50, "O 2p": 23, "Ca 3d": 8, "the rest": 19}}, "structure": {"cell": {"a": 8.452, "c": 38.106}, "sites": [["Ca", "18e", 0.4112, 0, 0.25], ["Al", "6a", 0, 0, 0.25], ["Al", "6b", 0, 0, 0], ["Se", "36f", 0.0058, 0.2905, 0.8039], ["O", "36f", 0.0504, 0.1982, 0.0305], ["O", "36f", 0.057, 0.2263, 0.3899], ["O", "36f", 0.0925, 0.213, 0.2207]], "relaxed_in": "r²SCAN", "starting_structure": "a guess, made by putting other elements into another crystal's structure, and relaxing or resizing it with learned potentials"}, "ground_state": {"method": "r²SCAN", "program": "our DFT code", "energy_above_hull_meV_per_atom": 0, "magnetic_order": "none"}, "run_times": {"this_property": ["Our DFT code, r²SCAN single point with density of states, 2 runs (58 atoms, 4×4×4 k-mesh, 8×8×8 k-mesh for the density of states): 2.4 to 2.9 min each on 16 vCPUs (AMD EPYC).", "Of these, the runs added for the analysis of the shells (methods run: r²SCAN) used 46 vCPU-minutes.", "Of these, the runs added for the analysis of the band edges (methods run: r²SCAN) used 39 vCPU-minutes.", "A calculation may also rest on runs that weren't added for it."]}}